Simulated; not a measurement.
{"capacitor": "A film of polar (Pca2₁) Hf₀.₅Zr₀.₅O₂ (001), 8 cation planes thick, at the polar bulk's lattice, between Ti-ended TiN(111) electrodes, polarised upwards, with one O vacancy between cation planes 6 and 7, on a site that is fourfold in the bulk", "model": "It's a periodic stack at 0 K, which starts as one domain with abrupt, coherent interfaces, though the search may move their outermost anions. One slab of the electrode joins the film's top to the next image's bottom, which shorts the capacitor. The cell's area is 79.2 Å², each plane has 6 of the film's cations, and the electrodes are strained onto it. The alloy is one ordered arrangement, with the same composition in every layer, so its gap can differ from a random alloy's. Unless a change is named, the film starts stoichiometric, with each face ending in half of a plane of O, one for each outermost cation. Polarisation is counted from the cubic fluorite's, with every O kept between its two planes of cations.", "method": "Plane-wave PAW DFT in VASP 6.6.1 at 520 eV, with 2 irreducible k-points, Gaussian smearing of 0.15 eV and no spin. For each face the learned potential PET-MAD proposed structures, from a basin-hopping search of the registry and the outermost atoms' places, at one orientation of the electrode. Where it found several low ones, they were ranked by three DFT steps each, in a film of 6 cation planes whose middle was held as in the bulk. The whole stack's atoms and its third cell vector were then relaxed in r²SCAN+rVV10, with PET-MAD proposing the steps. Every other method is a single point on that structure. In that relaxed stack PET-MAD tried 6 anions to take. After three DFT steps its best starts had 0.00 eV, 0.23 eV and 0.01 eV (from the unrelaxed site) over the one that was relaxed in r²SCAN+rVV10, as a neutral cell. The defect repeats every 79 Å² (1.3×10¹⁴ cm⁻²), with its nearest image 5.2 Å away. A defect can trade electrons with the electrodes, and a charged one is then a sheet of charge, which can cost more than a dilute one would. The O goes to O₂ at 0 K, with no zero-point energy or correction of the molecule's binding. Where atoms took each other's sites, the defect is given where it ended. The emptied site is carried with the cation planes beside it. The bands' shifts are those of the electrostatic potential at the cations. A barrier is the distance from the Fermi level to the film's band edge, extrapolated to its outermost cations along the straight line of the electrostatic potential at its middle's atoms, whose slope is the field. In a polar (001) fluorite that line is fitted with a tail from each face, which falls to 31% a plane, so its field is the one that the middle would have without the faces' distortions. r²SCAN+rVV10's edges are those of a crystal that repeats the film's middle, on a Γ-centred mesh and without spin–orbit coupling. A layer's offset is null where it lacks a fifth or more of the bulk's anions.", "known_errors": "These energies have no measured values to be checked against. Faces of nearly the same energy can have very different barriers, and the search can miss a lower one. Between HfO₂, Hf₀.₅Zr₀.₅O₂ and ZrO₂ on one electrode, beyond the usual shift between those films, 30% of the barriers differed by over 0.25 eV (14% of their mean), and the worst by 2.5 eV, which can reverse the change on switching. So such a difference may come from the face that was found, and not from the film or electrode.", "numerical_checks": "The relaxation took 7 DFT points, and left a largest force of 0.016 eV/Å. A single point with spin ended with moments of up to 0.27 µB, on Ti, and an energy 0.115 eV a cell lower.", "the_film's_bulk": {"lattice": "stress-free", "atoms_in_its_cell": 12, "that_cell's_r²SCAN+rVV10_edges_A": [5.245, 5.035, 5.057], "angles_deg": [90.0, 90.0, 90.0], "gaps_eV": {"r²SCAN+rVV10": 4.59, "PBEsol": 4.03, "LDA": 3.97, "RPBE": 4.14, "TASK": 5.33, "HSE06": 5.75}, "the_polar_phase's_r²SCAN+rVV10_polarisation_across_the_film_uC_per_cm2": 54.7, "its_PBEsol_optical_permittivity": 5.22}, "the_electrodes": {"crystal": "rock-salt TiN", "face": "Ti-ended TiN(111)", "r²SCAN+rVV10_bulk_a_b_c_A": [4.222, 4.222, 4.222], "principal_strains_to_fit_the_film_percent": [1.4, 1.2], "atomic_planes": 7, "atoms_in_its_first_plane": {"Ti": 10}}, "energy_to_make_it_eV": {"r²SCAN+rVV10": 6.17, "PBEsol": 5.8, "LDA": 6.34, "RPBE": 5.13, "the_methods_agree_in_sign": "yes", "PBEsol_on_a_finer_k-mesh": 5.81, "r²SCAN+rVV10_with_spin": 6.16}, "without_the_defect": {"outcome": "It stays polar, with 90% of the bulk's polarisation across its middle, though at a face it became distorted.", "r²SCAN+rVV10_barriers_at_the_bottom_and_top_eV": {"for_electrons": [0.93, 0.39], "for_holes": [3.65, 4.19]}, "r²SCAN+rVV10_upward_field_MV_per_cm": -3.1}, "r²SCAN+rVV10_surroundings": {"the_emptied_site": {"height_above_the_bottom_cation_plane_A": 13.91, "its_nearest_atoms_before_A": "Zr 2.10; Hf 2.14; Hf 2.16; Zr 2.21; O 2.50; O 2.52; O 2.71; O 2.72", "and_after_A": "Zr 1.99; Hf 2.06; Hf 2.14; Zr 2.22; O 2.44; O 2.44; O 2.66; O 2.67"}, "electrons_that_the_electrode's_own_atoms_gain_at_the_bottom_and_top_by_Bader": [-0.01, -0.03], "cation_planes_from_the_bottom": {"height_A": [0.0, 2.49, 5.03, 7.56, 10.09, 12.62, 15.11, 17.42], "cations'_offset_above_their_layer's_anions_A": [null, 0.26, 0.26, 0.27, 0.27, 0.27, 0.17, null], "that_offset_in_the_bulk_A": [0.29, 0.29, 0.29, 0.29, 0.29, 0.29, 0.29, 0.29], "states_at_the_Fermi_level_per_eV_and_cation": [0.23, 0.013, 0.002, 0.00073, 0.0039, 0.05, 0.11, 0.33], "cations'_mean_Bader_charge_e": [2.19, 2.67, 2.67, 2.67, 2.67, 2.55, 2.39, 1.96], "that_offset_without_the_defect_A": [null, 0.25, 0.26, 0.26, 0.26, 0.26, 0.18, null], "the_defect's_shift_of_the_bands_against_the_Fermi_level_eV": [-0.01, -0.01, -0.01, 0.0, 0.0, 0.07, 0.1, 0.0]}}, "r²SCAN+rVV10_structure": {"formula": "O95Hf24Zr24Ti40N30", "cell_A": [[5.245, 0.0, 0.0], [0.005, 15.105, 0.0], [0.879, -7.616, 29.908]], "only_these_atoms_are_printed": "those within 4.5 Å of the defect", "the_emptied_site_x_y_z_A": [3.99, 13.43, 13.91], "atoms_x_y_z_A": "Hf 5.11 14.90 10.12; Zr 2.50 12.58 10.13; O 0.75 11.56 10.80; O 3.40 10.87 10.81; O 3.40 0.81 10.83; O 1.40 13.94 11.36; O 4.04 13.55 11.47; Hf 0.21 12.56 12.62; Zr 2.90 9.89 12.63; Zr 2.79 14.88 12.73; O 1.91 1.55 13.23; O 2.05 11.64 13.28; O 4.64 10.88 13.43; O 4.51 0.90 13.47; O 1.13 13.94 13.85; Zr 2.56 2.36 15.02; Zr 2.54 12.70 15.07; Hf 4.87 14.83 15.13; Hf 5.16 9.83 15.18; O 1.02 1.18 15.98; O 3.84 11.18 16.07; O 1.20 11.20 16.09; O 1.08 13.67 16.33; O 3.76 1.20 16.41; O 3.79 13.66 16.58; Zr 2.29 15.07 17.22; Hf 5.16 12.25 17.40"}, "run_times": ["r²SCAN+rVV10 relaxation of the film's bulk crystal in VASP (12 atoms): 974 s on 32 vCPUs (AMD EPYC).", "r²SCAN+rVV10, PBEsol, LDA, RPBE, TASK band edges of the film's bulk crystal in VASP (12 atoms): 110 s on 32 vCPUs (AMD EPYC).", "HSE06 band edges of the film's bulk crystal in VASP (12 atoms): 2,856 s on 32 vCPUs (AMD EPYC).", "r²SCAN+rVV10 Berry phases and PBEsol optical permittivity of the film's bulk crystal in VASP (12 atoms): 1,084 s on 32 vCPUs (AMD EPYC).", "r²SCAN+rVV10 relaxation of an electrode's bulk crystal in VASP (8 atoms): 752 s on 16 vCPUs (AMD EPYC).", "r²SCAN+rVV10 relaxation and single points of a molecule in VASP (2 atoms): 313 s on 16 vCPUs (AMD EPYC).", "search for an interface's structure with the learned potential PET-MAD, 2 runs (142 atoms): 795 to 835 s each on 32 vCPUs (AMD EPYC).", "first relaxation of a capacitor with the learned potential PET-MAD, 8 runs (178 to 214 atoms): 18 to 47 s each on 8 vCPUs (AMD EPYC, Intel Xeon).", "r²SCAN+rVV10 relaxation of a capacitor in VASP, with steps from PET-MAD, 13 runs (178 to 214 atoms): 3,230 to 9,263 s each on 32 vCPUs (AMD EPYC, Intel Xeon).", "search for a defect's site with the learned potential PET-MAD (214 atoms): 103 s on 32 vCPUs (Intel Xeon).", "r²SCAN+rVV10 single point of a capacitor in VASP, with Bader charges by critic2, 2 runs (213 to 214 atoms): 1,732 to 2,504 s each on 32 vCPUs (AMD EPYC, Intel Xeon).", "PBEsol, LDA, RPBE single points of a capacitor in VASP, 2 runs (213 to 214 atoms): 2,857 to 3,121 s each on 32 vCPUs (Intel Xeon).", "PBEsol single point of a capacitor in VASP, 2 runs (213 to 214 atoms): 1,956 to 3,536 s each on 32 vCPUs (AMD EPYC, Intel Xeon).", "r²SCAN+rVV10 single point of a capacitor with spin in VASP, 2 runs (213 to 214 atoms): 4,944 to 5,934 s each on 32 vCPUs (AMD EPYC, Intel Xeon).", "TASK single point of a capacitor in VASP (214 atoms): 1,863 s on 32 vCPUs (AMD EPYC).", "r²SCAN+rVV10 band edges and Berry phase of a crystal that repeats the film's middle in VASP (12 atoms): 80 s on 32 vCPUs (AMD EPYC)."]}